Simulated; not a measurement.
{"film": "amorphous InGaZnO₄", "defect": "an oxygen vacancy", "series": "Oxygen vacancies in amorphous InGaZnO₄, from site to site", "method": "Plane-wave PAW DFT in our DFT code, at the one k-point (¼, ¼, ¼) and at the film's own fixed lattice. r²SCAN found the structures, with the middle of a smooth cutoff at 330 eV in the searches and then at 540 eV. HSE06, DD-PBE0 and HISS are single points at those structures, at 510 eV. DD-PBE0 has 1/ε∞ = 0.276 of exact exchange, by the film's calculated ε∞, and HISS is a double range-separated hybrid. An even number of electrons was relaxed without spin, and then tested for a lower magnetic state in r²SCAN, but in the hybrids only at saddles with a narrow gap. \"HSE06, relaxed\" is no single point, but has each structure converged again in HSE06. At each charge DFT relaxed starting structures about the site, and for a full shell that stayed there a learned potential proposed more. The lowest form at the site was taken, which needn't be the lowest in the cell. Where hops were searched, it then settled, step by step, into any lower minimum that it reaches with its electrons kept, either over less than 0.2 eV or, if that minimum is no hop away, by a way no higher than its lowest hop. Values are for the settled form unless they say otherwise. A vacancy lies at that O site of the perfect film which is left over when all O are matched to those by the least movement, so it can move while trapped electrons stay on some of the same metals. An ionised one often settles at another site, and its main level then includes that move. Annealing, which wasn't done, would let an ionised one find lower sites and the glass close up further about it, and so raise its levels. A hop moves an O or H by over 1.5 Å to another site, or changes what an H is bonded to. It keeps any trapped electrons at every minimum and saddle on its way, and in r²SCAN has a barrier back of at least 0.15 eV. Its barrier is r²SCAN's highest saddle over the start, with no zero-point energy or correction for images. Where it has several, those within 0.1 eV of that one were tested too, and some lower ones, as where its prefactor is large. Its rate adds the waiting time over any of them that lengthens the wait by a quarter or more in some method. An untested one may still be the slowest. A rate is along that one way, and counts no time in any minimum but the start. A hop's end may fall further. A single hop may be undone, so these aren't the activation energies of diffusion. Climbing-image nudged elastic bands (NEBs) ran towards the likeliest neighbouring minima. A saddle was sought at each hump, and any that converged was relaxed down both sides, until saddles, or NEBs with no hump, joined the two ends, or a few rounds had run. The lowest hops found are given, with each sort of end in turn. Rates are from harmonic transition-state theory with quantum modes and no thermal expansion, times Skodje and Truhlar's tunnelling factor for a parabolic barrier. A prefactor is one saddle's rate divided by exp(−barrier/kT), so it includes the zero-point energy, which the barrier leaves out. Every method's rate has r²SCAN's prefactor, in which any other mode within 15 cm⁻¹ of zero counts as 15. The modes are the whole cell's, at the lower cutoff. Structures and charges are r²SCAN's. In, Ga and Zn count as bonded to O within 2.65, 2.35 and 2.5 Å, and to H within 2.45, 2.2 and 2.25. A bond to O is broken or made if it passes that by 0.15 Å on both sides. Coordinates are in Å from the O, the vacant site, the H or the middle of two H.", "film's_making": "The film is modelled by 8 cubic, periodic and stoichiometric cells of 168 atoms, with no surface and no hydrogen of their own. A learned potential cooled each from a melt, at 10 K/ps from 1,900 to 700 K, at no pressure. r²SCAN relaxed the cells to zero pressure, though a cube keeps a shear stress of about 1 GPa, and aged them: it put a vacancy (neutral, and +2) or a proton at each O, or a hydride beside each metal atom, relaxed, undid that and relaxed again, and kept any form that was over 0.04 eV lower with no O–O or metal–metal bond. A wider search can still find lower ones. A sputtered or ALD film isn't made so, and its structure may differ.", "known_errors": "At 34 sites r²SCAN's search was repeated with twice the effort and another seed. Of their 50 lowest barriers, 37 stayed within 0.05 eV. The rest moved by a median of 24%, and three several-fold, mostly as the defect began in another form. At the full cutoff and with opposite finite differences, 12 hops' r²SCAN prefactors moved by 0.08 of a decade (root mean square; 20%), but the harmonic approximation itself wasn't tested. Converged again in cells eight times as large, in r²SCAN at the lower cutoff, 61 barriers moved by 0.10 eV (root mean square; 12% of their mean), and most where the defect rearranges the film widely. Nine more had saddles whose filled level lay over r²SCAN's conduction edge or within 0.3 eV of it, and at least four of those ionised. Even with their electrons kept at the defect, the nine fell by 25% on average (17% in HSE06 at those structures), and two by over 75%. At the same structures, 31 r²SCAN barriers differed in VASP by 0.05 eV (root mean square; 6%). Against the RPA at the same structures, 36 barriers of defects with H were on average 12% lower in r²SCAN, and 7 to 8% in HSE06 and DD-PBE0, while HISS's scattered by 12%. For 24 of bare vacancies, the root mean square difference was 5% in HSE06 and DD-PBE0, 10% in r²SCAN and 14% in HISS. ", "lab_check": "We found no measured barrier or rate that is known to be this defect's, so these values are unchecked. Models of films' anneals and transistors' drift that were built on like calculations have missed their tests against measurements.", "cell": {"atoms": "In24 Ga24 Zn24 O96", "side_Å": 12.93, "film's_density_g/cm³": 5.84}, "site": "cell 2, site 83 (InGaZn2), an O that was chosen at random, apart from its cell's others", "charges": [{"charge": "+2", "start": {"vacant_O_site_in_the_perfect_film": {"its_metals_(and_how_many_O_each_has)": "Ga at 1.86 Å (4 O), In at 2.17 Å (6 O), Zn at 2.18 Å (5 O), Zn at 2.19 Å (4 O)", "Bader_charge_e": -1.3, "electron's_potential_energy_over_the_mean_at_O_eV": -0.04}}, "search": "21 relaxations at neighbouring places, 66 NEBs and 64 saddles", "hops": [{"hop": "the vacancy moves", "saddles_on_the_way": 3, "at_the_highest": "a rearrangement on the way", "film's_change": {"furthest_move": "O by 1.99 Å", "move_over_0.5_Å": "16 O, 3 Zn, 2 In and 1 Ga", "bonds_broken": "3 In–O, 5 Ga–O and 3 Zn–O", "bonds_made": "4 In–O, 3 Ga–O and 3 Zn–O"}, "saddle": {"its_unstable_mode_moves_most": "Ga", "moving_O's_metals": "Ga at 1.87 Å (4 O), Ga at 1.99 Å (4 O), In at 2.10 Å (6 O), Ga at 2.33 Å (5 O)", "atoms_within_3.5_Å_of_the_moving_O_xyz": "O 0.00 0.00 0.00; Ga 1.34 -0.15 -1.30; Ga -0.09 -0.63 1.88; In -1.99 0.21 -0.63; Ga 1.18 1.70 1.06; O 2.24 1.21 -0.42; O -1.90 -0.41 1.76; O 1.57 0.21 2.12; O -1.84 -1.43 -2.01; O 2.04 -1.83 -1.43; O -0.20 2.10 2.31; O 0.72 0.10 -3.05; O -2.21 2.23 0.13; O 0.19 -2.35 2.48", "imaginary_wavenumber_cm⁻¹": 40}, "end": {"metals_about_the_emptied_site": "Ga2Zn"}, "end_over_the_start_eV": {"r²SCAN": -0.61, "HSE06": -0.59, "DD-PBE0": -0.6, "HISS": -0.58, "HSE06, relaxed": -0.6}, "barrier_eV": {"r²SCAN": 0.58, "HSE06": 0.68, "DD-PBE0": 0.72, "HISS": 0.99}, "barrier's_range_across_methods": {"eV": 0.41, "percent_of_their_mean": 56}, "zero-point_change_eV": -0.14, "other_saddles_that_slow_it": [{"over_r²SCAN's_highest_eV": {"r²SCAN": -0.22, "HSE06": -0.21, "DD-PBE0": -0.22, "HISS": -0.26}, "imaginary_wavenumber_cm⁻¹": 161, "zero-point_change_eV": -0.11, "prefactor_THz": {"100 °C": 33000.0, "250 °C": 22000.0, "400 °C": 18000.0}}, {"over_r²SCAN's_highest_eV": {"r²SCAN": -0.28, "HSE06": -0.44, "DD-PBE0": -0.48, "HISS": -0.76}, "imaginary_wavenumber_cm⁻¹": 40, "zero-point_change_eV": -0.02, "prefactor_THz": {"100 °C": 27.0, "250 °C": 27.0, "400 °C": 27.0}}], "rates": {"100 °C": {"prefactor_THz": 710000.0, "log10_of_the_rate_per_second": {"HSE06": 8.6, "DD-PBE0": 8.1, "HISS": 4.5}, "range_in_decades": 4.9}, "250 °C": {"prefactor_THz": 440000.0, "log10_of_the_rate_per_second": {"HSE06": 10.7, "DD-PBE0": 10.5, "HISS": 8.1}, "range_in_decades": 2.7}, "400 °C": {"prefactor_THz": 350000.0, "log10_of_the_rate_per_second": {"HSE06": 11.5, "DD-PBE0": 11.5, "HISS": 10.0}, "range_in_decades": 1.5}}, "notes": ["At the saddle, a run in relaxed HSE06 failed.", "Its prefactor is unusually large, as the modes are much softer at the saddle. The harmonic rate may be too high.", "Its rates count the other saddles given too, while the barrier and the prefactor beside them are those of r²SCAN's highest alone. A height over it is from single points at both saddles, as the search left them, with spin tested only at a narrow gap."]}, {"hop": "the vacancy moves", "saddles_on_the_way": 5, "at_the_highest": "a rearrangement on the way", "film's_change": {"furthest_move": "O by 2.98 Å", "move_over_0.5_Å": "10 O, 3 Zn, 2 Ga and 4 In", "bonds_broken": "6 In–O, 5 Ga–O and 5 Zn–O", "bonds_made": "6 In–O, 3 Ga–O and 4 Zn–O"}, "saddle": {"its_unstable_mode_moves_most": "O", "moving_O's_metals": "Zn at 2.03 Å (4 O), Zn at 2.13 Å (5 O), In at 2.19 Å (6 O)", "atoms_within_3.5_Å_of_the_moving_O_xyz": "O 0.00 0.00 0.00; Zn 0.74 -0.23 -1.88; Zn -2.02 0.07 -0.65; In 1.71 0.77 1.14; Ga -1.14 0.12 2.10; O -2.16 1.23 1.16; O 0.52 -0.02 2.79; O -1.13 0.09 -2.64; O 0.43 2.55 1.50; In -1.03 2.82 -0.01; O 1.85 -2.48 0.00; O 2.06 1.01 -2.65", "imaginary_wavenumber_cm⁻¹": 72}, "end": {"metals_about_the_emptied_site": "In3Zn"}, "end_over_the_start_eV": {"r²SCAN": 0.08, "HSE06": -0.03, "DD-PBE0": -0.06, "HISS": -0.16, "HSE06, relaxed": -0.02}, "barrier_eV": {"r²SCAN": 0.83, "HSE06": 0.71, "DD-PBE0": 0.69, "HISS": 0.59, "HSE06, relaxed": 0.72}, "barrier's_range_across_methods": {"eV": 0.24, "percent_of_their_mean": 34}, "zero-point_change_eV": 0.0, "other_saddles_that_slow_it": [{"over_r²SCAN's_highest_eV": {"r²SCAN": -0.01, "HSE06": 0.02, "DD-PBE0": 0.02, "HISS": 0.09}, "imaginary_wavenumber_cm⁻¹": 129, "zero-point_change_eV": -0.02, "prefactor_THz": {"100 °C": 98.0, "250 °C": 100.0, "400 °C": 110.0}}], "rates": {"100 °C": {"prefactor_THz": 71.0, "log10_of_the_rate_per_second": {"r²SCAN": 2.4, "HSE06": 3.9, "DD-PBE0": 4.1, "HISS": 4.8, "HSE06, relaxed": 3.8}, "range_in_decades": 2.4}, "250 °C": {"prefactor_THz": 84.0, "log10_of_the_rate_per_second": {"r²SCAN": 5.7, "HSE06": 6.7, "DD-PBE0": 6.9, "HISS": 7.4, "HSE06, relaxed": 6.6}, "range_in_decades": 1.7}, "400 °C": {"prefactor_THz": 90.0, "log10_of_the_rate_per_second": {"r²SCAN": 7.5, "HSE06": 8.3, "DD-PBE0": 8.4, "HISS": 8.8, "HSE06, relaxed": 8.2}, "range_in_decades": 1.4}}, "notes": ["Its rates count the other saddle given too, while the barrier and the prefactor beside them are those of r²SCAN's highest alone. A height over it is from single points at both saddles, as the search left them, with spin tested only at a narrow gap. Relaxed HSE06 takes HSE06's."]}, {"hop": "the vacancy moves", "saddles_on_the_way": 2, "film's_change": {"furthest_move": "O by 2.14 Å", "move_over_0.5_Å": "4 O, 4 Ga and 1 In", "bonds_broken": "2 In–O and 4 Ga–O", "bonds_made": "1 In–O, 2 Ga–O and 1 Zn–O"}, "saddle": {"its_unstable_mode_moves_most": "O", "moving_O's_metals": "Zn at 1.99 Å (4 O), In at 2.02 Å (5 O)", "atoms_within_3.5_Å_of_the_moving_O_xyz": "O 0.00 0.00 0.00; Zn 0.01 0.92 -1.76; In -0.41 -1.92 0.45; Ga 2.27 -0.26 0.90; O 0.87 -1.07 2.24; Ga -1.72 1.36 1.63; O 0.18 2.63 -0.84; O -0.14 1.63 2.39; O 0.81 -0.56 -2.88; In 1.10 2.84 1.04; O 3.18 -0.19 -0.74; O 2.62 1.46 1.35; O -1.72 1.26 -2.60; O -2.01 -1.92 1.90; O 1.28 -2.85 -1.49; O -1.54 -2.90 -1.12", "imaginary_wavenumber_cm⁻¹": 207}, "end": {"metals_about_the_emptied_site": "In2GaZn"}, "end_over_the_start_eV": {"r²SCAN": -0.27, "HSE06": -0.31, "DD-PBE0": -0.3, "HISS": -0.34, "HSE06, relaxed": -0.29}, "barrier_eV": {"r²SCAN": 1.22, "HSE06": 1.31, "DD-PBE0": 1.34, "HISS": 1.44, "HSE06, relaxed": 1.26}, "barrier's_range_across_methods": {"eV": 0.22, "percent_of_their_mean": 17}, "zero-point_change_eV": -0.06, "rates": {"100 °C": {"prefactor_THz": 490.0, "log10_of_the_rate_per_second": {"r²SCAN": -1.8, "HSE06": -3.0, "DD-PBE0": -3.4, "HISS": -4.8, "HSE06, relaxed": -2.3}, "range_in_decades": 3.0}, "250 °C": {"prefactor_THz": 430.0, "log10_of_the_rate_per_second": {"r²SCAN": 2.9, "HSE06": 2.0, "DD-PBE0": 1.8, "HISS": 0.7, "HSE06, relaxed": 2.5}, "range_in_decades": 2.1}, "400 °C": {"prefactor_THz": 410.0, "log10_of_the_rate_per_second": {"r²SCAN": 5.5, "HSE06": 4.8, "DD-PBE0": 4.6, "HISS": 3.8, "HSE06, relaxed": 5.2}, "range_in_decades": 1.7}}}]}, {"charge": "0", "start": {"vacant_O_site_in_the_perfect_film": {"its_metals_(and_how_many_O_each_has)": "Ga at 1.86 Å (4 O), In at 2.17 Å (6 O), Zn at 2.18 Å (5 O), Zn at 2.19 Å (4 O)", "Bader_charge_e": -1.3, "electron's_potential_energy_over_the_mean_at_O_eV": -0.04}, "trapped_electrons": {"of_the_highest_filled_level": "Ga with 3 O has 24% (and gains 0.70 e), In with 4 O has 16% (and gains 0.48 e)", "closest_of_those_metals": "Ga–In at 2.74 Å, against 3.34 in the perfect film"}}, "search": "14 relaxations at neighbouring places, 12 NEBs and 15 saddles", "ionising": "It can give electrons to the conduction band. In r²SCAN the lowest such way found has its top 0.72 eV over the start. That is only an upper bound, and has no rate, since the band lies well over its true edge at this k-point. That way is lower than any hop that was found at this charge, so in r²SCAN it would probably ionise first.", "hops": [{"hop": "the vacancy moves", "saddles_on_the_way": 2, "film's_change": {"furthest_move": "O by 2.71 Å", "move_over_0.5_Å": "1 O, 1 Ga and 2 In", "bonds_broken": "4 In–O, 1 Ga–O and 1 Zn–O", "bonds_made": "2 In–O and 3 Ga–O"}, "saddle": {"its_unstable_mode_moves_most": "O", "moving_O's_metals": "Zn at 1.83 Å (3 O), In at 2.23 Å (6 O)", "atoms_within_3.5_Å_of_the_moving_O_xyz": "O 0.00 0.00 0.00; Zn -0.09 1.79 -0.38; In -0.37 -1.88 -1.15; Ga 1.19 1.10 2.08; O -1.49 -2.30 0.60; Ga -2.52 -0.85 1.26; In -2.21 0.81 -1.83; O 0.53 2.69 1.30; In 2.55 -1.55 1.04; O -3.04 0.78 0.43; O 1.31 1.59 -2.49; O 0.86 -1.39 -2.82; O 1.56 -2.84 -0.50; O 0.97 -1.97 2.51; O -2.02 -1.22 -2.37", "imaginary_wavenumber_cm⁻¹": 269}, "end": {"trapped_electrons": {"of_the_highest_filled_level": "In with 3 O has 24% (and gains 0.76 e), Zn with 4 O has 16% (and gains 0.32 e)", "closest_of_those_metals": "In–Zn at 2.65 Å, against 3.29 in the perfect film"}, "metals_about_the_emptied_site": "In2Zn"}, "end_over_the_start_eV": {"r²SCAN": -0.69, "HSE06": -0.81, "DD-PBE0": -0.82, "HISS": -0.87, "HSE06, relaxed": -0.81}, "barrier_eV": {"r²SCAN": 1.78, "HSE06": 2.03, "DD-PBE0": 2.15, "HISS": 2.39, "HSE06, relaxed": 2.04}, "barrier's_range_across_methods": {"eV": 0.61, "percent_of_their_mean": 30}, "zero-point_change_eV": -0.03, "rates": {"100 °C": {"prefactor_THz": 220.0, "log10_of_the_rate_per_second": {"HSE06": -13.1, "DD-PBE0": -14.7, "HISS": -17.9, "HSE06, relaxed": -13.2}, "range_in_decades": 4.8}, "250 °C": {"prefactor_THz": 220.0, "log10_of_the_rate_per_second": {"HSE06": -5.3, "DD-PBE0": -6.4, "HISS": -8.7, "HSE06, relaxed": -5.3}, "range_in_decades": 3.4}, "400 °C": {"prefactor_THz": 210.0, "log10_of_the_rate_per_second": {"HSE06": -0.9, "DD-PBE0": -1.8, "HISS": -3.6, "HSE06, relaxed": -0.9}, "range_in_decades": 2.7}}, "notes": ["At the saddle, in r²SCAN, the highest filled level lies over the conduction edge or within 0.3 eV of it, so in a larger cell the band may take its electrons.", "At the saddle, in HSE06, DD-PBE0 and HISS, two electrons are unpaired, though the structure was found without spin."]}]}], "note_on_the_runs": "A run of rough relaxations has up to four, with the time of all and the steps of the longest.", "run_times": ["rough r²SCAN relaxations of a search, in our DFT code, 12 runs (167 atoms): 61 to 382 s each on 8 vCPUs (AMD EPYC, Intel Xeon).", "rough r²SCAN bands, with their saddles and descents, in our DFT code, 78 runs (167 atoms): 147 to 1,377 s each on 8 vCPUs (AMD EPYC, Intel Xeon).", "r²SCAN saddle search and single point, in our DFT code, 5 runs (167 atoms): 221 to 419 s each on 8 vCPUs (AMD EPYC).", "single points in HSE06, DD-PBE0, HISS, with the search for lower states, in our DFT code, 8 runs (167 atoms): 37 to 312 s each on one H200.", "r²SCAN relaxation and single point, in our DFT code, 4 runs (167 atoms): 197 to 257 s each on 8 vCPUs (AMD EPYC).", "HSE06 relaxation and single point, in our DFT code, 3 runs (167 atoms): 21 to 23 s each on one H200.", "the whole cell's rough r²SCAN force constants, by finite differences, in our DFT code, 6 runs (167 atoms): 160 to 201 s each on one H200.", "HSE06 saddle search and single point, in our DFT code, 3 runs (167 atoms): 27 to 66 s each on one H200.", "HSE06 relaxation and single point, in our DFT code (167 atoms): 26 s on one H100.", "the whole cell's rough r²SCAN force constants, by finite differences, in our DFT code, 5 runs (167 atoms): 168 to 217 s each on one H100.", "single points in r²SCAN, HSE06, DD-PBE0, HISS, with the search for lower states, in our DFT code, 7 runs (167 atoms): 42 to 66 s each on one H100."]}